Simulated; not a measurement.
{"series": "Adsorption of CHx on bare anatase TiO₂(101)", "what_changes": "the number of H", "about": "These values are gathered from the members' own records, and the series may have further members that aren't given here. A pair of members is compared in the methods that have both. The methods disagree on it if two put it in opposite orders, each by more than any stated margin, and it's otherwise too close to tell if one is within that margin. Signs are counted likewise. A percentage is null where the mean size is within the margin. Agreement between methods doesn't show that they're right.", "quantities": [{"quantity": "adsorption energy, in eV", "methods_and_checks": ["Plane-wave PAW DFT, with one adsorbate in a periodic slab's cell. A learned potential proposed the poses, r²SCAN+rVV10 relaxed the best, and the other functionals took its lowest structure, which they relaxed again on metals and left as it was elsewhere, so another form may be lower in them. Each value is for the lowest structure found in which the adsorbate stays whole, counted from the clean slab and the free adsorbate, and is negative for binding. A member that reacted in every start, or in effect in its lowest structure, is missing. Reactions weren't searched for and no barrier was calculated, so a member with no remark on a lower product may be only metastable too. Members can also differ in their cell, as each one's coverage shows, and unlike surfaces in their slab's thickness and in how fully they're ended."], "members": [{"member": "CH2", "note": "0.9 per nm²; C bonded to the surface's Ti at 2.09 Å; its class is unchecked against measurements", "r²SCAN+rVV10": -2.93, "rev-vdW-DF2": -3.15, "RPBE-D3": -2.91, "HSE06-D3": -3.19, "ωB97M-V": -3.17}, {"member": "CH3", "note": "0.9 per nm²; C bonded to the surface's O at 1.42 Å; on a denser k-mesh than usual; this state may have a partly filled band, so its energy may depend more than usual on the coverage; its class is unchecked against measurements; its own record has a doubt", "r²SCAN+rVV10": -1.27, "rev-vdW-DF2": -1.52, "RPBE-D3": -1.33}, {"member": "CH4", "note": "0.9 per nm²; H partly bonded to the surface's Ti at 2.60 Å", "r²SCAN+rVV10": -0.25, "rev-vdW-DF2": -0.19, "RPBE-D3": -0.25, "HSE06-D3": -0.27, "ωB97M-V": -0.26}], "agreement": {"margin": 0.05, "all methods": {"on_each_member's_sign": {"agree": 3, "disagree": 0}, "on_each_pair's_order": {"agree": 3, "disagree": 0}}, "rev-vdW-DF2 against r²SCAN+rVV10": {"on_each_member's_sign": {"agree": 3, "disagree": 0}, "on_each_pair's_order": {"agree": 3, "disagree": 0}, "mean_difference": -0.137, "mean_absolute_difference_as_percent_of_the_mean_size": 11.9, "mean_absolute_difference_in_changes_between_members_as_percent_of_their_mean_size": 11.6}, "RPBE-D3 against r²SCAN+rVV10": {"on_each_member's_sign": {"agree": 3, "disagree": 0}, "on_each_pair's_order": {"agree": 3, "disagree": 0}, "mean_difference": -0.0133, "mean_absolute_difference_as_percent_of_the_mean_size": 1.8, "mean_absolute_difference_in_changes_between_members_as_percent_of_their_mean_size": 3.0}, "HSE06-D3 against r²SCAN+rVV10": {"on_each_member's_sign": {"agree": 2, "disagree": 0}, "on_each_pair's_order": {"agree": 1, "disagree": 0}, "mean_difference": -0.14, "mean_absolute_difference_as_percent_of_the_mean_size": 8.8, "mean_absolute_difference_in_changes_between_members_as_percent_of_their_mean_size": 9.0}, "ωB97M-V against r²SCAN+rVV10": {"on_each_member's_sign": {"agree": 2, "disagree": 0}, "on_each_pair's_order": {"agree": 1, "disagree": 0}, "mean_difference": -0.125, "mean_absolute_difference_as_percent_of_the_mean_size": 7.9, "mean_absolute_difference_in_changes_between_members_as_percent_of_their_mean_size": 8.6}}}]}